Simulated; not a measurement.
{"film": "amorphous Sn–Zn oxide (Sn:Zn = 1:1)", "defect": "an oxygen vacancy", "series": "Oxygen vacancies in amorphous Sn–Zn oxide (Sn:Zn = 1:1), from site to site", "method": "Plane-wave PAW DFT in our DFT code, at the one k-point (¼, ¼, ¼) and at the film's own fixed lattice. r²SCAN found the structures, with the middle of a smooth cutoff at 330 eV in the searches and then at 540 eV. HSE06, DD-PBE0 and HISS are single points at those structures, at 510 eV. DD-PBE0 has 1/ε∞ = 0.263 of exact exchange, by the film's calculated ε∞, and HISS is a double range-separated hybrid. An even number of electrons was relaxed without spin, and then tested for a lower magnetic state in r²SCAN, but in the hybrids only at saddles with a narrow gap. \"HSE06, relaxed\" is no single point, but has each structure converged again in HSE06. At each charge DFT relaxed starting structures about the site, and for a full shell that stayed there a learned potential proposed more. The lowest form at the site was taken, which needn't be the lowest in the cell. Where hops were searched, it then settled, step by step, into any lower minimum that it reaches with its electrons kept, either over less than 0.2 eV or, if that minimum is no hop away, by a way no higher than its lowest hop. Values are for the settled form unless they say otherwise. A vacancy lies at that O site of the perfect film which is left over when all O are matched to those by the least movement, so it can move while trapped electrons stay on some of the same metals. An ionised one often settles at another site, and its main level then includes that move. Annealing, which wasn't done, would let an ionised one find lower sites and the glass close up further about it, and so raise its levels. Where no other start held two electrons, some moved metals or an O by 1 to 3 Å to make room for them, and how fast such a form arises is unknown. A hop moves an O or H by over 1.5 Å to another site, or changes what an H is bonded to. It keeps any trapped electrons at every minimum and saddle on its way, and in r²SCAN has a barrier back of at least 0.15 eV. Its barrier is r²SCAN's highest saddle over the start, with no zero-point energy or correction for images. Where it has several, those within 0.1 eV of that one were tested too, and some lower ones, as where its prefactor is large. Its rate adds the waiting time over any of them that lengthens the wait by a quarter or more in some method. An untested one may still be the slowest. A rate is along that one way, and counts no time in any minimum but the start. A hop's end may fall further. A single hop may be undone, so these aren't the activation energies of diffusion. Climbing-image nudged elastic bands (NEBs) ran towards the likeliest neighbouring minima. A saddle was sought at each hump, and any that converged was relaxed down both sides, until saddles, or NEBs with no hump, joined the two ends, or a few rounds had run. The lowest hops found are given, with each sort of end in turn. Rates are from harmonic transition-state theory with quantum modes and no thermal expansion, times Skodje and Truhlar's tunnelling factor for a parabolic barrier. A prefactor is one saddle's rate divided by exp(−barrier/kT), so it includes the zero-point energy, which the barrier leaves out. Every method's rate has r²SCAN's prefactor, in which any other mode within 15 cm⁻¹ of zero counts as 15. The modes are the whole cell's, at the lower cutoff. Structures and charges are r²SCAN's. A metal counts as bonded to O and to H within 2.6 and 2.35 Å for Sn and 2.5 and 2.25 Å for Zn. A bond to O is broken or made if it passes that by 0.15 Å on both sides. Coordinates are in Å from the O, the vacant site, the H or the middle of two H.", "film's_making": "The film is modelled by 6 cubic and periodic cells of 155 atoms, with no surface and no hydrogen of their own. They're fully oxidised (Sn at +4, Zn at +2), so no cation dopes them, and they have no carriers. A learned potential cooled each from a melt, at 30 K/ps from 1,900 to 700 K, at no pressure. Its cations began mixed at random, and cells so small can't show whether they would separate. r²SCAN relaxed the cells to zero pressure, though a cube keeps a shear stress, mostly of 1 to 2 GPa, and aged them: it put a vacancy (neutral, and +2) or a proton at each O, or a hydride beside each metal atom, relaxed, undid that and relaxed again, and kept forms that were over 0.04 eV lower with no O–O or metal–metal bond. A wider search can still find lower ones. A sputtered or ALD film isn't made so, and its structure may differ.", "known_errors": "A random sample of defects was repeated, across some tens of amorphous oxides of In or Sn with various other cations. At the same structures, 55 r²SCAN barriers differed in VASP by 0.04 eV (root mean square; 5% of their mean). Against the RPA at the same structures, 227 barriers differed by 14% of their mean in r²SCAN, 8% in HSE06, 7% in DD-PBE0 and 18% in HISS (root mean squares). On average r²SCAN's were 7% lower, and HISS's 7% higher. The following tests are of the same methods in amorphous In–Ga–Zn oxides, and not in this film. At 34 sites r²SCAN's search was repeated with twice the effort and another seed. Of their 50 lowest barriers, 37 stayed within 0.05 eV. The rest moved by a median of 24%, and three several-fold, mostly as the defect began in another form. At the full cutoff and with opposite finite differences, 12 hops' r²SCAN prefactors moved by 0.08 of a decade (root mean square; 20%), but the harmonic approximation itself wasn't tested. Converged again in cells eight times as large, in r²SCAN at the lower cutoff, 61 barriers moved by 0.10 eV (root mean square; 12% of their mean), and most where the defect rearranges the film widely. Nine more had saddles whose filled level lay over r²SCAN's conduction edge or within 0.3 eV of it, and at least four of those ionised. Even with their electrons kept at the defect, the nine fell by 25% on average (17% in HSE06 at those structures), and two by over 75%. ", "lab_check": "Nothing that this method gives for defects in this film has been checked against measurements. Against six measured amorphous oxides with Sn or Mg, HSE06's gaps were on average 31% too narrow, and HISS's and DD-PBE0's 12 and 15% off (root mean squares). What follows is of the same method in oxides of In, Ga and Zn alone. We found no measured barrier or rate that is known to be this defect's, so these values are unchecked. Models of films' anneals and transistors' drift that were built on like calculations have missed their tests against measurements.", "cell": {"atoms": "Sn31 Zn31 O93", "side_Å": 12.52, "film's_density_g/cm³": 6.2}, "site": "cell 5, site 109 (SnZn3), an O that was chosen at random, apart from its cell's others", "charges": [{"charge": "+2", "start": {"vacant_O_site_in_the_perfect_film": {"its_metals_(and_how_many_O_each_has)": "Zn at 1.98 Å (4 O), Zn at 2.01 Å (5 O), Sn at 2.04 Å (6 O), Zn at 2.13 Å (4 O)", "Bader_charge_e": -1.27, "electron's_potential_energy_over_the_mean_at_O_eV": 0.2}}, "search": "13 relaxations at neighbouring places, 34 NEBs and 41 saddles", "hops": [{"hop": "the vacancy moves", "saddles_on_the_way": 2, "film's_change": {"furthest_move": "O by 2.41 Å", "move_over_0.5_Å": "3 O, 4 Zn and 1 Sn", "bonds_broken": "2 Sn–O and 5 Zn–O", "bonds_made": "2 Sn–O and 4 Zn–O"}, "saddle": {"its_unstable_mode_moves_most": "O", "moving_O's_metals": "Zn at 2.01 Å (4 O), Zn at 2.12 Å (5 O), Sn at 2.13 Å (5 O)", "atoms_within_3.5_Å_of_the_moving_O_xyz": "O 0.00 0.00 0.00; Zn 1.24 -1.21 1.02; Zn -0.96 -1.60 -1.01; Sn 0.79 1.38 -1.42; Sn -1.48 0.73 2.13; O 0.01 -2.80 0.07; O 0.18 1.86 2.33; O -1.98 -0.59 -2.18; O 2.64 0.65 -1.45; O 1.56 2.67 -0.14; O -2.07 2.34 -0.34; O 2.29 -0.22 2.33; O -0.63 1.48 -2.88", "imaginary_wavenumber_cm⁻¹": 78}, "end": {"metals_about_the_emptied_site": "SnZn2"}, "end_over_the_start_eV": {"r²SCAN": -0.21, "HSE06": -0.24, "DD-PBE0": -0.24, "HISS": -0.32, "HSE06, relaxed": -0.23}, "barrier_eV": {"r²SCAN": 0.49, "HSE06": 0.63, "DD-PBE0": 0.66, "HISS": 0.79, "HSE06, relaxed": 0.65}, "barrier's_range_across_methods": {"eV": 0.31, "percent_of_their_mean": 47}, "zero-point_change_eV": -0.05, "rates": {"100 °C": {"prefactor_THz": 24.0, "log10_of_the_rate_per_second": {"r²SCAN": 6.8, "HSE06": 4.8, "DD-PBE0": 4.5, "HISS": 2.7, "HSE06, relaxed": 4.6}, "range_in_decades": 4.1}, "250 °C": {"prefactor_THz": 20.0, "log10_of_the_rate_per_second": {"r²SCAN": 8.6, "HSE06": 7.2, "DD-PBE0": 7.0, "HISS": 5.6, "HSE06, relaxed": 7.1}, "range_in_decades": 2.9}, "400 °C": {"prefactor_THz": 19.0, "log10_of_the_rate_per_second": {"r²SCAN": 9.6, "HSE06": 8.5, "DD-PBE0": 8.4, "HISS": 7.3, "HSE06, relaxed": 8.4}, "range_in_decades": 2.3}}}, {"hop": "the vacancy moves", "saddles_on_the_way": 3, "film's_change": {"furthest_move": "O by 4.01 Å", "move_over_0.5_Å": "2 O, 1 Sn and 3 Zn", "bonds_broken": "1 Sn–O and 4 Zn–O", "bonds_made": "1 Sn–O and 5 Zn–O"}, "saddle": {"its_unstable_mode_moves_most": "O", "moving_O's_metals": "Zn at 1.84 Å (4 O), Sn at 1.88 Å (5 O)", "atoms_within_3.5_Å_of_the_moving_O_xyz": "O 0.00 0.00 0.00; Zn -0.41 -0.22 1.78; Sn -0.06 0.99 -1.60; O 1.93 1.33 -1.34; Zn 2.18 1.57 0.56; O -2.28 -0.51 1.59; O 0.57 -0.53 -2.87; Zn -2.60 -1.71 0.14; O 2.99 -0.17 1.03; O 0.89 -0.39 3.12; O -1.93 1.29 -2.42; Zn 0.69 -2.58 -2.05", "imaginary_wavenumber_cm⁻¹": 134}, "end": {"metals_about_the_emptied_site": "Sn2Zn2"}, "end_over_the_start_eV": {"r²SCAN": 0.28, "HSE06": 0.21, "DD-PBE0": 0.21, "HISS": 0.12, "HSE06, relaxed": 0.21}, "barrier_eV": {"r²SCAN": 0.95, "HSE06": 0.79, "DD-PBE0": 0.78, "HISS": 0.63, "HSE06, relaxed": 0.78}, "barrier's_range_across_methods": {"eV": 0.32, "percent_of_their_mean": 41}, "zero-point_change_eV": 0.05, "rates": {"100 °C": {"prefactor_THz": 3.7, "log10_of_the_rate_per_second": {"r²SCAN": -0.3, "HSE06": 1.9, "DD-PBE0": 2.0, "HISS": 4.1, "HSE06, relaxed": 2.0}, "range_in_decades": 4.4}, "250 °C": {"prefactor_THz": 5.3, "log10_of_the_rate_per_second": {"r²SCAN": 3.6, "HSE06": 5.1, "DD-PBE0": 5.2, "HISS": 6.7, "HSE06, relaxed": 5.2}, "range_in_decades": 3.1}, "400 °C": {"prefactor_THz": 6.2, "log10_of_the_rate_per_second": {"r²SCAN": 5.7, "HSE06": 6.9, "DD-PBE0": 7.0, "HISS": 8.1, "HSE06, relaxed": 7.0}, "range_in_decades": 2.4}}}, {"hop": "the vacancy moves", "saddles_on_the_way": 3, "film's_change": {"furthest_move": "O by 2.24 Å", "move_over_0.5_Å": "3 O, 2 Sn and 3 Zn", "bonds_broken": "1 Sn–O and 5 Zn–O", "bonds_made": "3 Sn–O and 4 Zn–O"}, "saddle": {"its_unstable_mode_moves_most": "O", "moving_O's_metals": "Sn at 1.92 Å (5 O), Zn at 2.00 Å (4 O)", "atoms_within_3.5_Å_of_the_moving_O_xyz": "O 0.00 0.00 0.00; Sn -1.38 0.99 -0.90; Zn 0.82 1.45 1.10; O 1.80 -0.17 1.73; O -1.39 1.87 1.01; O -0.73 -0.64 -2.37; Zn -1.49 0.04 2.09; Sn 1.43 -0.46 -2.50; O 1.30 -2.24 -1.55; Zn -0.60 -2.61 -1.46; O 2.89 0.09 -1.15; O -1.08 2.65 -1.98", "imaginary_wavenumber_cm⁻¹": 161}, "end": {"metals_about_the_emptied_site": "Sn2Zn"}, "end_over_the_start_eV": {"r²SCAN": -0.65, "HSE06": -0.71, "DD-PBE0": -0.72, "HISS": -0.81, "HSE06, relaxed": -0.71}, "barrier_eV": {"r²SCAN": 0.99, "HSE06": 0.92, "DD-PBE0": 0.93, "HISS": 0.92, "HSE06, relaxed": 0.93}, "barrier's_range_across_methods": {"eV": 0.07, "percent_of_their_mean": 7}, "zero-point_change_eV": 0.02, "rates": {"100 °C": {"prefactor_THz": 7.2, "log10_of_the_rate_per_second": {"r²SCAN": -0.5, "HSE06": 0.4, "DD-PBE0": 0.3, "HISS": 0.4, "HSE06, relaxed": 0.3}, "range_in_decades": 0.9}, "250 °C": {"prefactor_THz": 8.5, "log10_of_the_rate_per_second": {"r²SCAN": 3.4, "HSE06": 4.0, "DD-PBE0": 4.0, "HISS": 4.1, "HSE06, relaxed": 4.0}, "range_in_decades": 0.7}, "400 °C": {"prefactor_THz": 9.2, "log10_of_the_rate_per_second": {"r²SCAN": 5.6, "HSE06": 6.0, "DD-PBE0": 6.0, "HISS": 6.1, "HSE06, relaxed": 6.0}, "range_in_decades": 0.5}}}]}, {"charge": "0", "start": {"vacant_O_site_in_the_perfect_film": {"its_metals_(and_how_many_O_each_has)": "Zn at 1.98 Å (4 O), Zn at 2.01 Å (5 O), Sn at 2.04 Å (6 O), Zn at 2.13 Å (4 O)", "Bader_charge_e": -1.27, "electron's_potential_energy_over_the_mean_at_O_eV": 0.2}, "trapped_electrons": {"of_the_highest_filled_level": "Sn with 4 O has 30% (and gains 1.03 e)"}}, "search": "14 relaxations at neighbouring places, 15 NEBs and 17 saddles", "ionising": "It can give electrons to the conduction band. In r²SCAN the lowest such way found has its top 1.09 eV over the start. That is only an upper bound, and has no rate, since the band lies well over its true edge at this k-point.", "hops": [{"hop": "the vacancy moves", "saddles_on_the_way": 2, "film's_change": {"furthest_move": "O by 2.32 Å", "move_over_0.5_Å": "2 O, 3 Zn and 1 Sn", "bonds_broken": "2 Sn–O and 2 Zn–O", "bonds_made": "2 Sn–O and 3 Zn–O"}, "saddle": {"its_unstable_mode_moves_most": "O", "moving_O's_metals": "Zn at 1.91 Å (4 O), Zn at 2.03 Å (4 O), Sn at 2.36 Å (5 O), Sn at 2.37 Å (5 O)", "atoms_within_3.5_Å_of_the_moving_O_xyz": "O 0.00 0.00 0.00; Zn 1.59 0.29 1.01; Zn -0.70 -1.68 -0.90; Sn -1.23 0.40 1.98; Sn 1.09 1.21 -1.72; O 1.88 2.15 -0.05; O 0.55 1.64 2.27; O -1.63 -0.85 -2.27; O -1.84 2.26 -0.57; O 0.07 -3.15 -0.06; O -0.42 1.33 -3.15; O 3.02 0.56 -1.67", "imaginary_wavenumber_cm⁻¹": 320}, "end": {"trapped_electrons": {"of_the_highest_filled_level": "Sn with 4 O has 33% (and gains 0.99 e), Zn with 4 O has 4% (and gains 0.07 e)", "closest_of_those_metals": "Sn–Zn at 2.93 Å, against 3.29 in the perfect film"}, "metals_about_the_emptied_site": "SnZn2"}, "end_over_the_start_eV": {"r²SCAN": -0.3, "HSE06": -0.3, "DD-PBE0": -0.29, "HISS": -0.26, "HSE06, relaxed": -0.3}, "barrier_eV": {"r²SCAN": 1.08, "HSE06": 1.38, "DD-PBE0": 1.5, "HISS": 1.96, "HSE06, relaxed": 1.36}, "barrier's_range_across_methods": {"eV": 0.88, "percent_of_their_mean": 60}, "zero-point_change_eV": -0.05, "rates": {"100 °C": {"prefactor_THz": 23.0, "log10_of_the_rate_per_second": {"DD-PBE0": -7.0}}, "250 °C": {"prefactor_THz": 18.0, "log10_of_the_rate_per_second": {"DD-PBE0": -1.2}}, "400 °C": {"prefactor_THz": 16.0, "log10_of_the_rate_per_second": {"DD-PBE0": 1.9}}}, "notes": ["At the saddle, in r²SCAN, HSE06, HISS and relaxed HSE06, the highest filled level lies over the conduction edge or within 0.3 eV of it, so in a larger cell the band may take its electrons.", "At the saddle, the program warns of gap_may_close in HSE06 and DD-PBE0."]}], "notes": ["The search went on past any minimum in which its electrons stayed on the same two metals, or in the same lone pair of a Sn, Sb or Ge, and counted that as its own site."]}], "note_on_the_runs": "A run of rough relaxations has up to four, with the time of all and the steps of the longest.", "run_times": ["rough r²SCAN relaxations of a search, in our DFT code, 8 runs (154 atoms): 82 to 865 s each on 4 vCPUs (AMD EPYC, Intel Xeon).", "rough r²SCAN bands, with their saddles and descents, in our DFT code, 49 runs (154 atoms): 235 to 4,810 s each on 4 vCPUs (AMD EPYC, Intel Xeon).", "r²SCAN saddle search and single point, in our DFT code, 5 runs (154 atoms): 272 to 815 s each on 8 vCPUs (AMD EPYC, Intel Xeon).", "single points in HSE06, DD-PBE0, HISS, with the search for lower states, in our DFT code, 8 runs (154 atoms): 36 to 92 s each on one H100.", "HSE06 saddle search and single point, in our DFT code, 4 runs (154 atoms): 28 to 33 s each on one H100.", "r²SCAN relaxation and single point, in our DFT code, 4 runs (154 atoms): 227 to 544 s each on 8 vCPUs (AMD EPYC, Intel Xeon).", "HSE06 relaxation and single point, in our DFT code, 4 runs (154 atoms): 19 to 28 s each on one H100.", "the whole cell's rough r²SCAN force constants, by finite differences, in our DFT code, 6 runs (154 atoms): 141 to 178 s each on one H100."]}